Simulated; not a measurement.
{"film": "amorphous InGaZnO₄ of low density (5.53 g/cm³)", "defect": "an oxygen vacancy", "series": "Oxygen vacancies in amorphous InGaZnO₄ of low density (5.53 g/cm³), from site to site", "method": "Plane-wave PAW DFT in our DFT code, at the one k-point (¼, ¼, ¼) and at the film's own fixed lattice. r²SCAN found the structures, with the middle of a smooth cutoff at 330 eV in the searches and then at 540 eV. HSE06, DD-PBE0 and HISS are single points at those structures, at 510 eV. DD-PBE0 has 1/ε∞ = 0.292 of exact exchange, by the film's calculated ε∞, and HISS is a double range-separated hybrid. An even number of electrons was relaxed without spin, and then tested for a lower magnetic state in r²SCAN, but in the hybrids only at saddles with a narrow gap. \"HSE06, relaxed\" is no single point, but has each structure converged again in HSE06. At each charge DFT relaxed starting structures about the site, and for a full shell that stayed there a learned potential proposed more. The lowest form at the site was taken, which needn't be the lowest in the cell. Where hops were searched, it then settled, step by step, into any lower minimum that it reaches with its electrons kept, either over less than 0.2 eV or, if that minimum is no hop away, by a way no higher than its lowest hop. Values are for the settled form unless they say otherwise. A vacancy lies at that O site of the perfect film which is left over when all O are matched to those by the least movement, so it can move while trapped electrons stay on some of the same metals. An ionised one often settles at another site, and its main level then includes that move. Annealing, which wasn't done, would let an ionised one find lower sites and the glass close up further about it, and so raise its levels. A hop moves an O or H by over 1.5 Å to another site, or changes what an H is bonded to. It keeps any trapped electrons at every minimum and saddle on its way, and in r²SCAN has a barrier back of at least 0.15 eV. Its barrier is r²SCAN's highest saddle over the start, with no zero-point energy or correction for images. Where it has several, those within 0.1 eV of that one were tested too, and some lower ones, as where its prefactor is large. Its rate adds the waiting time over any of them that lengthens the wait by a quarter or more in some method. An untested one may still be the slowest. A rate is along that one way, and counts no time in any minimum but the start. A hop's end may fall further. A single hop may be undone, so these aren't the activation energies of diffusion. Climbing-image nudged elastic bands (NEBs) ran towards the likeliest neighbouring minima. A saddle was sought at each hump, and any that converged was relaxed down both sides, until saddles, or NEBs with no hump, joined the two ends, or a few rounds had run. The lowest hops found are given, with each sort of end in turn. Rates are from harmonic transition-state theory with quantum modes and no thermal expansion, times Skodje and Truhlar's tunnelling factor for a parabolic barrier. A prefactor is one saddle's rate divided by exp(−barrier/kT), so it includes the zero-point energy, which the barrier leaves out. Every method's rate has r²SCAN's prefactor, in which any other mode within 15 cm⁻¹ of zero counts as 15. The modes are the whole cell's, at the lower cutoff. Structures and charges are r²SCAN's. In, Ga and Zn count as bonded to O within 2.65, 2.35 and 2.5 Å, and to H within 2.45, 2.2 and 2.25. A bond to O is broken or made if it passes that by 0.15 Å on both sides. Coordinates are in Å from the O, the vacant site, the H or the middle of two H.", "film's_making": "The film is modelled by 8 cubic, periodic and stoichiometric cells of 168 atoms, with no surface and no hydrogen of their own. A learned potential cooled each from a melt, at 10 K/ps from 1,900 to 700 K, in a swollen box that it then released, which left it less dense, with wider voids. r²SCAN relaxed the cells to zero pressure, though a cube keeps a shear stress of about 1 GPa, and aged them: it put a vacancy (neutral, and +2) or a proton at each O, or a hydride beside each metal atom, relaxed, undid that and relaxed again, and kept any form that was over 0.04 eV lower with no O–O or metal–metal bond. A wider search can still find lower ones. A sputtered or ALD film isn't made so, and its structure may differ.", "known_errors": "At 34 sites r²SCAN's search was repeated with twice the effort and another seed. Of their 50 lowest barriers, 37 stayed within 0.05 eV. The rest moved by a median of 24%, and three several-fold, mostly as the defect began in another form. At the full cutoff and with opposite finite differences, 12 hops' r²SCAN prefactors moved by 0.08 of a decade (root mean square; 20%), but the harmonic approximation itself wasn't tested. Converged again in cells eight times as large, in r²SCAN at the lower cutoff, 61 barriers moved by 0.10 eV (root mean square; 12% of their mean), and most where the defect rearranges the film widely. Nine more had saddles whose filled level lay over r²SCAN's conduction edge or within 0.3 eV of it, and at least four of those ionised. Even with their electrons kept at the defect, the nine fell by 25% on average (17% in HSE06 at those structures), and two by over 75%. At the same structures, 31 r²SCAN barriers differed in VASP by 0.05 eV (root mean square; 6%). Against the RPA at the same structures, 36 barriers of defects with H were on average 12% lower in r²SCAN, and 7 to 8% in HSE06 and DD-PBE0, while HISS's scattered by 12%. For 24 of bare vacancies, the root mean square difference was 5% in HSE06 and DD-PBE0, 10% in r²SCAN and 14% in HISS. ", "lab_check": "We found no measured barrier or rate that is known to be this defect's, so these values are unchecked. Models of films' anneals and transistors' drift that were built on like calculations have missed their tests against measurements.", "cell": {"atoms": "In24 Ga24 Zn24 O96", "side_Å": 13.27, "film's_density_g/cm³": 5.53}, "site": "cell 6, site 78 (In2Ga2), an O that was chosen at random, apart from its cell's others", "charges": [{"charge": "+2", "start": {"vacant_O_site_in_the_perfect_film": {"its_metals_(and_how_many_O_each_has)": "Ga at 1.86 Å (4 O), Ga at 2.06 Å (5 O), In at 2.18 Å (6 O), In at 2.39 Å (6 O)", "Bader_charge_e": -1.32, "electron's_potential_energy_over_the_mean_at_O_eV": -0.27}}, "search": "10 relaxations at neighbouring places, 17 NEBs and 14 saddles", "hops": [{"hop": "the vacancy moves", "saddles_on_the_way": 2, "at_the_highest": "a rearrangement on the way", "film's_change": {"furthest_move": "O by 2.73 Å", "move_over_0.5_Å": "2 O, 3 Ga and 1 In", "bonds_broken": "3 Ga–O", "bonds_made": "1 In–O and 2 Ga–O"}, "saddle": {"its_unstable_mode_moves_most": "O", "moving_O's_metals": "Ga at 1.90 Å (4 O), In at 2.18 Å (5 O), Ga at 2.33 Å (5 O)", "atoms_within_3.5_Å_of_the_moving_O_xyz": "O 0.00 0.00 0.00; Ga 1.29 0.35 1.35; In 1.38 -0.62 -1.57; Ga -1.92 -0.64 1.15; Ga -1.57 1.07 -1.51; O 2.42 0.89 -0.12; O -2.59 0.38 -0.24; O -0.07 -2.02 -2.00; O -1.30 -2.37 1.08; Zn -0.48 -3.03 -0.50; O -1.65 0.46 2.65; O 1.81 -1.04 2.47; O 0.45 3.20 0.56; O 1.15 1.59 2.74; Ga 2.04 2.80 -0.36", "imaginary_wavenumber_cm⁻¹": 84}, "end": {"metals_about_the_emptied_site": "InGa2Zn"}, "end_over_the_start_eV": {"r²SCAN": -1.03, "HSE06": -1.0, "DD-PBE0": -1.01, "HISS": -1.05, "HSE06, relaxed": -1.0}, "barrier_eV": {"r²SCAN": 0.37, "HSE06": 0.41, "DD-PBE0": 0.44, "HISS": 0.47, "HSE06, relaxed": 0.4}, "barrier's_range_across_methods": {"eV": 0.09, "percent_of_their_mean": 22}, "zero-point_change_eV": -0.01, "other_saddles_that_slow_it": [{"over_r²SCAN's_highest_eV": {"r²SCAN": -0.01, "HSE06": -0.08, "DD-PBE0": -0.11, "HISS": -0.19}, "imaginary_wavenumber_cm⁻¹": 101, "zero-point_change_eV": 0.02, "prefactor_THz": {"100 °C": 0.57, "250 °C": 0.67, "400 °C": 0.71}}], "rates": {"100 °C": {"prefactor_THz": 2.5, "log10_of_the_rate_per_second": {"r²SCAN": 6.8, "HSE06": 6.7, "DD-PBE0": 6.4, "HISS": 6.1, "HSE06, relaxed": 6.8}, "range_in_decades": 0.7}, "250 °C": {"prefactor_THz": 2.4, "log10_of_the_rate_per_second": {"r²SCAN": 8.2, "HSE06": 8.2, "DD-PBE0": 8.0, "HISS": 7.9, "HSE06, relaxed": 8.3}, "range_in_decades": 0.4}, "400 °C": {"prefactor_THz": 2.4, "log10_of_the_rate_per_second": {"r²SCAN": 9.0, "HSE06": 9.0, "DD-PBE0": 8.9, "HISS": 8.8, "HSE06, relaxed": 9.1}, "range_in_decades": 0.3}}, "notes": ["Its rates count the other saddle given too, while the barrier and the prefactor beside them are those of r²SCAN's highest alone. A height over it is from single points at both saddles, as the search left them, with spin tested only at a narrow gap. Relaxed HSE06 takes HSE06's."]}, {"hop": "the vacancy moves", "saddles_on_the_way": 1, "film's_change": {"furthest_move": "O by 1.69 Å", "move_over_0.5_Å": "1 O, 1 Ga and 1 In", "bonds_broken": "2 In–O and 1 Ga–O", "bonds_made": "1 Ga–O"}, "saddle": {"its_unstable_mode_moves_most": "O", "moving_O's_metals": "In at 2.13 Å (5 O), In at 2.13 Å (5 O), In at 2.38 Å (6 O)", "atoms_within_3.5_Å_of_the_moving_O_xyz": "O 0.00 0.00 0.00; In 0.48 -1.30 1.62; In 0.81 1.85 -0.69; In 0.24 -0.90 -2.19; Ga -2.31 0.45 1.10; O 0.47 1.16 -2.73; O -0.99 -2.68 1.13; O -1.72 -0.37 -2.67; O -3.20 -0.04 -0.39; O 2.11 -2.35 0.80; O 1.73 2.60 1.04; O -2.11 2.26 1.25; O 1.61 0.20 2.96", "imaginary_wavenumber_cm⁻¹": 112}, "end": {"metals_about_the_emptied_site": "In4"}, "end_over_the_start_eV": {"r²SCAN": 0.08, "HSE06": 0.01, "DD-PBE0": 0.01, "HISS": -0.02, "HSE06, relaxed": -0.01}, "barrier_eV": {"r²SCAN": 0.51, "HSE06": 0.5, "DD-PBE0": 0.54, "HISS": 0.58, "HSE06, relaxed": 0.5}, "barrier's_range_across_methods": {"eV": 0.09, "percent_of_their_mean": 16}, "zero-point_change_eV": -0.02, "rates": {"100 °C": {"prefactor_THz": 11.0, "log10_of_the_rate_per_second": {"r²SCAN": 6.1, "HSE06": 6.3, "DD-PBE0": 5.8, "HISS": 5.2, "HSE06, relaxed": 6.4}, "range_in_decades": 1.2}, "250 °C": {"prefactor_THz": 11.0, "log10_of_the_rate_per_second": {"r²SCAN": 8.1, "HSE06": 8.2, "DD-PBE0": 7.9, "HISS": 7.4, "HSE06, relaxed": 8.3}, "range_in_decades": 0.8}, "400 °C": {"prefactor_THz": 11.0, "log10_of_the_rate_per_second": {"r²SCAN": 9.2, "HSE06": 9.3, "DD-PBE0": 9.0, "HISS": 8.7, "HSE06, relaxed": 9.3}, "range_in_decades": 0.6}}}, {"hop": "the vacancy moves", "saddles_on_the_way": 2, "at_the_highest": "a rearrangement on the way", "film's_change": {"furthest_move": "O by 2.53 Å", "move_over_0.5_Å": "5 O, 3 Ga, 2 Zn and 1 In", "bonds_broken": "2 In–O, 2 Ga–O and 2 Zn–O", "bonds_made": "2 In–O, 3 Ga–O and 1 Zn–O"}, "saddle": {"its_unstable_mode_moves_most": "O", "moving_O's_metals": "Ga at 1.90 Å (4 O), In at 2.30 Å (6 O)", "atoms_within_3.5_Å_of_the_moving_O_xyz": "O 0.00 0.00 0.00; Ga -1.08 -1.54 0.26; In 1.78 0.30 -1.42; Ga -0.39 2.34 -0.57; Ga 2.10 0.67 1.83; O 0.78 2.06 -1.87; O 2.74 1.18 0.25; O -2.25 -1.68 -1.11; O 0.52 1.07 2.80; O 2.23 -1.75 -1.22; O -2.06 -1.74 1.80; In 1.81 -2.63 0.66; O -0.13 -3.40 0.11", "imaginary_wavenumber_cm⁻¹": 115}, "end": {"metals_about_the_emptied_site": "InGa2"}, "end_over_the_start_eV": {"r²SCAN": -0.71, "HSE06": -0.72, "DD-PBE0": -0.74, "HISS": -0.79, "HSE06, relaxed": -0.72}, "barrier_eV": {"r²SCAN": 0.73, "HSE06": 0.83, "DD-PBE0": 0.86, "HISS": 0.91, "HSE06, relaxed": 0.83}, "barrier's_range_across_methods": {"eV": 0.18, "percent_of_their_mean": 21}, "zero-point_change_eV": -0.02, "other_saddles_that_slow_it": [{"over_r²SCAN's_highest_eV": {"r²SCAN": -0.05, "HSE06": -0.06, "DD-PBE0": -0.05, "HISS": -0.03}, "imaginary_wavenumber_cm⁻¹": 71, "zero-point_change_eV": -0.03, "prefactor_THz": {"100 °C": 7.2, "250 °C": 6.3, "400 °C": 6.0}}], "rates": {"100 °C": {"prefactor_THz": 3.8, "log10_of_the_rate_per_second": {"r²SCAN": 2.6, "HSE06": 1.3, "DD-PBE0": 0.9, "HISS": 0.2, "HSE06, relaxed": 1.3}, "range_in_decades": 2.4}, "250 °C": {"prefactor_THz": 3.4, "log10_of_the_rate_per_second": {"r²SCAN": 5.4, "HSE06": 4.5, "DD-PBE0": 4.1, "HISS": 3.7, "HSE06, relaxed": 4.5}, "range_in_decades": 1.7}, "400 °C": {"prefactor_THz": 3.3, "log10_of_the_rate_per_second": {"r²SCAN": 6.9, "HSE06": 6.2, "DD-PBE0": 6.0, "HISS": 5.6, "HSE06, relaxed": 6.2}, "range_in_decades": 1.4}}, "notes": ["Its rates count the other saddle given too, while the barrier and the prefactor beside them are those of r²SCAN's highest alone. A height over it is from single points at both saddles, as the search left them, with spin tested only at a narrow gap. Relaxed HSE06 takes HSE06's."]}]}, {"charge": "0", "start": {"vacant_O_site_in_the_perfect_film": {"its_metals_(and_how_many_O_each_has)": "Ga at 1.86 Å (4 O), Ga at 2.06 Å (5 O), In at 2.18 Å (6 O), In at 2.39 Å (6 O)", "Bader_charge_e": -1.32, "electron's_potential_energy_over_the_mean_at_O_eV": -0.27}, "trapped_electrons": {"of_the_highest_filled_level": "Ga with 3 O has 23% (and gains 0.69 e), In with 5 O has 14% (and gains 0.43 e)", "closest_of_those_metals": "Ga–In at 2.72 Å, against 3.34 in the perfect film"}}, "search": "11 relaxations at neighbouring places, 15 NEBs and 13 saddles", "ionising": "It can give electrons to the conduction band. In r²SCAN the lowest such way found has its top 0.76 eV over the start. That is only an upper bound, and has no rate, since the band lies well over its true edge at this k-point. That way is lower than any hop that was found at this charge, so in r²SCAN it would probably ionise first.", "hops": [{"hop": "the vacancy moves", "saddles_on_the_way": 1, "film's_change": {"furthest_move": "O by 2.87 Å", "move_over_0.5_Å": "1 O", "bonds_broken": "1 In–O", "bonds_made": "1 In–O and 1 Ga–O"}, "saddle": {"its_unstable_mode_moves_most": "O", "moving_O's_metals": "Ga at 1.77 Å (4 O), In at 2.07 Å (5 O), In at 2.54 Å (6 O)", "atoms_within_3.5_Å_of_the_moving_O_xyz": "O 0.00 0.00 0.00; Ga 0.55 0.32 1.65; In 0.56 0.25 -1.97; In 0.10 -2.52 0.25; O 0.83 -1.85 -1.73; O 1.27 -1.48 1.95; Ga -2.58 -1.04 0.15; O -0.99 0.81 2.63; O -2.81 0.83 0.16; O -0.81 1.79 -2.18; Ga -1.98 2.18 -0.87", "imaginary_wavenumber_cm⁻¹": 150}, "end": {"trapped_electrons": {"of_the_highest_filled_level": "Ga with 4 O has 26% (and gains 0.77 e), In with 5 O has 12% (and gains 0.36 e)", "closest_of_those_metals": "Ga–In at 2.82 Å, against 3.15 in the perfect film"}, "metals_about_the_emptied_site": "In2Ga"}, "end_over_the_start_eV": {"r²SCAN": 0.27, "HSE06": 0.31, "DD-PBE0": 0.3, "HISS": 0.32, "HSE06, relaxed": 0.31}, "barrier_eV": {"r²SCAN": 1.85, "HSE06": 2.2, "HSE06, relaxed": 2.2}, "barrier's_range_across_methods": {"eV": 0.35, "percent_of_their_mean": 17}, "zero-point_change_eV": -0.05, "notes": ["At the saddle, in DD-PBE0 and HISS, the electrons lie in the conduction band, so there is no value.", "At the saddle, in r²SCAN, HSE06 and relaxed HSE06, the highest filled level lies over the conduction edge or within 0.3 eV of it, so in a larger cell the band may take its electrons.", "At the saddle, in DD-PBE0 and HISS, two electrons are unpaired, though the structure was found without spin.", "At the saddle, the program warns of gap_may_close in DD-PBE0 and HISS."]}, {"hop": "the vacancy moves", "saddles_on_the_way": 2, "at_the_highest": "a rearrangement on the way", "film's_change": {"furthest_move": "O by 3.17 Å", "move_over_0.5_Å": "1 O and 1 Ga", "bonds_broken": "1 In–O and 1 Ga–O", "bonds_made": "2 In–O and 1 Ga–O"}, "saddle": {"its_unstable_mode_moves_most": "O", "moving_O's_metals": "Ga at 1.79 Å (3 O), Ga at 1.93 Å (4 O)", "atoms_within_3.5_Å_of_the_moving_O_xyz": "O 0.00 0.00 0.00; Ga -0.45 0.66 1.60; Ga -0.75 -1.02 -1.46; O 0.60 -0.39 -2.56; In -2.69 0.93 0.07; O -1.02 -2.66 -0.62; O 0.01 2.42 1.81; O -2.25 -0.03 -2.02; O -1.02 -0.19 3.07; O 3.26 -0.14 0.06; O 1.38 -2.68 1.48; Ga 0.92 1.39 -2.97; In 2.65 -0.78 -2.04; In 2.69 -1.16 1.89", "imaginary_wavenumber_cm⁻¹": 203}, "end": {"trapped_electrons": {"of_the_highest_filled_level": "In with 3 O has 24% (and gains 0.70 e), Ga with 3 O has 16% (and gains 0.46 e)", "closest_of_those_metals": "In–Ga at 2.68 Å, against 3.15 in the perfect film"}, "metals_about_the_emptied_site": "InGa2"}, "end_over_the_start_eV": {"r²SCAN": -0.81, "HSE06": -0.78, "DD-PBE0": -0.8, "HISS": -0.83, "HSE06, relaxed": -0.78}, "barrier_eV": {"r²SCAN": 1.86, "HSE06, relaxed": 2.21}, "barrier's_range_across_methods": {"eV": 0.35, "percent_of_their_mean": 17}, "zero-point_change_eV": -0.07, "notes": ["At the saddle, in HSE06, DD-PBE0 and HISS, the electrons lie in the conduction band, so there is no value.", "At the saddle, in r²SCAN and relaxed HSE06, the highest filled level lies over the conduction edge or within 0.3 eV of it, so in a larger cell the band may take its electrons.", "At the saddle, in HSE06, DD-PBE0 and HISS, two electrons are unpaired, though the structure was found without spin.", "At the saddle, the program warns of gap_may_close in HSE06, DD-PBE0 and HISS."]}]}], "note_on_the_runs": "A run of rough relaxations has up to four, with the time of all and the steps of the longest.", "run_times": ["rough r²SCAN relaxations of a search, in our DFT code, 6 runs (167 atoms): 183 to 513 s each on 8 vCPUs (AMD EPYC).", "rough r²SCAN bands, with their saddles and descents, in our DFT code, 32 runs (167 atoms): 136 to 1,383 s each on 8 vCPUs (AMD EPYC, Intel Xeon).", "r²SCAN saddle search and single point, in our DFT code, 6 runs (167 atoms): 220 to 509 s each on 8 vCPUs (AMD EPYC).", "single points in HSE06, DD-PBE0, HISS, with the search for lower states, in our DFT code, 8 runs (167 atoms): 39 to 216 s each on one H200.", "HSE06 saddle search and single point, in our DFT code, 4 runs (167 atoms): 32 to 44 s each on one H200.", "r²SCAN relaxation and single point, in our DFT code, 5 runs (167 atoms): 200 to 598 s each on 8 vCPUs (AMD EPYC, Intel Xeon).", "HSE06 relaxation and single point, in our DFT code, 4 runs (167 atoms): 21 to 25 s each on one H200.", "the whole cell's rough r²SCAN force constants, by finite differences, in our DFT code, 6 runs (167 atoms): 165 to 189 s each on one H200.", "single points in HSE06, DD-PBE0, HISS, with the search for lower states, in our DFT code, 2 runs (167 atoms): 40 to 258 s each on one H100.", "HSE06 saddle search and single point, in our DFT code (167 atoms): 31 s on one H100.", "HSE06 relaxation and single point, in our DFT code (167 atoms): 22 s on one H100.", "the whole cell's rough r²SCAN force constants, by finite differences, in our DFT code, 3 runs (167 atoms): 182 to 213 s each on one H100.", "single points in r²SCAN, HSE06, DD-PBE0, HISS, with the search for lower states, in our DFT code, 4 runs (167 atoms): 44 to 73 s each on one H100."]}